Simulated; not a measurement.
{"material": "P6/mmm YCo₅(10-10) on I-42m Ag₂BaGeS₄(110)", "family": "metals on semiconductors and insulators", "design": {"substrate": "Ag2BaGeS4", "film": "YCo5", "fit": 1}, "method": "One abrupt interface between two stoichiometric slabs in vacuum, at 0 K, with the film strained to the substrate. Indices are on the axes of each space group's standard setting. Each crystal was relaxed beforehand in r²SCAN+rVV10 in VASP. The learned potential PET-MAD ranked its faces and endings, and with D3 chose the arrangement, and but for magnetic metals and some other magnets set the film's thinning and inner displacements and each slab's far face, which DFT holds as they are. r²SCAN+rVV10 in our DFT code (PAW, 480 eV, dipole correction) relaxed up to 6 Å on each side of the interface, and the same atoms of each slab alone, for up to three pairs of endings. The values are those of the pair with the highest work of separation less the cost of its two cuts, which is the potential's less what the bare slabs gain in DFT. Band edges are those of the unstrained bulk crystals in HSE06, plus any spin–orbit shift from r²SCAN in VASP, lined up by the atoms' potentials in each slab's middle, and followed to the interface along any field there.", "check_against_measurements": {"summary": "The barriers were compared with published measurements on 249 pairs, whatever face was measured and with a pair's two barriers related by its measured gap, and were 0.45 eV off for electrons and 0.53 for holes (root mean square), with the largest misses on wide gaps. Their differences between two substrates under one metal beat predicting none, though for electrons only narrowly without the gaps of over 5 eV, but those between two metals on one substrate didn't: they were 0.44 eV off against 0.38, though 70% of those measured at 0.2 eV or more had the right sign. The works were compared with those of 62 pairs, mostly from liquid drops on ceramics or glass and then raised by 28% (the median by which the solid metals' calculated surface energies exceed their liquids' measured surface tensions), and were 0.76 J/m² too high on average, most of all on nitrides, SiC and diamond, and their differences were worse than predicting none (1.04 against 0.54 J/m²). The dipole is unchecked. Where two metals' barriers were calculated to differ by 0.65 eV or more, the measured difference was typically a third of that, so a ranking of metals is the calculation's, and may not hold in real contacts. The 25 electron barriers that were calculated at 0.6 eV or less, with 1.5 eV or more for holes, were 0.5 eV too low on average. About a fifth of the library was added after this comparison: most of its magnets, ordered alloys and semimetals, every crystal of over 24 atoms, and those with Pr, Nd or a noble gas. Eleven electron barriers with those metals, seven of them Cr's, were then 0.77 eV off, or 0.43 without Cr on BN, which was 2.2 eV too low. Three more were stopped unfinished.", "properties": {"electron barrier": {"bar": "missed, with an error in a change of substrate of 0.63 eV, against a bar of 0.40 and 1.31 for predicting no change", "least_change_taken_as_resolved": "0.65 eV"}, "hole barrier": {"bar": "missed, with an error in a change of substrate of 0.80 eV, against a bar of 0.40 and 1.71 for predicting no change", "least_change_taken_as_resolved": "0.8 eV"}}, "failed": {"a barrier's change between two metals on one substrate": "an error of 0.44 eV, against a bar of 0.40 and 0.38 for predicting no change", "work of separation": "an error in a change of 1.04 J/m², against a bar of 0.45 and 0.54 for predicting no change"}}, "known_limit": "Against measurements of liquid metals on crystals with a gap, this method's works of separation did worse than predicting no change. They are those of ideal, clean faces, and can be many times the measured ones, above all on diamond, SiC and nitrides. Our DFT code often warns that a k-mesh, which is shifted off Γ, lacks the crystal's symmetry. For 107 bulk crystals with that warning, the HSE06 gaps were within 0.1 eV of VASP's. Its effect on the slabs is untested.", "warnings": ["r²SCAN often makes a magnetic metal's moments too large, as it may YCo₅'s.", "Nothing tests how far the two crystals would react in time, or whether this interface could be grown. Other faces, endings or oxygen contents can give very different values."], "caution": "Some of these results are doubtful; see the notes after them.", "substrate": {"formula": "Ag2BaGeS4", "space_group": "I-42m", "lattice_lengths_A": [6.813, 6.813, 8.001], "face": "(110)", "cells_in_the_ending": 1, "outer_planes_before_relaxing": "Ag, S at 0.6 Å, BaGeS₂ at 2.4 Å (the cut goes through a plane of Ag₂, and leaves it partly filled, with Ag)", "on_the_relaxed_bare_face": "each element's outermost atom lies at a depth of 0.0 Å for S, 0.2 Å for Ag, 1.8 Å for Ge and 2.0 Å for Ba", "hse06_gap_eV": 1.63, "r2scan_rvv10_gap_without_spin_orbit_coupling_eV": 0.98, "spin_orbit_coupling_included": true, "bare_ionisation_energy_eV": 4.81, "bare_electron_affinity_eV": 3.19}, "film": {"formula": "YCo5", "space_group": "P6/mmm", "lattice_lengths_A": [4.921, 4.921, 3.888], "face": "(10-10)", "cells_in_the_ending": 1, "outer_planes_before_relaxing": "YCo, Co at 1.4 Å, Co₂ at 2.1 Å, Co at 2.8 Å", "on_the_relaxed_bare_face": "each element's outermost atom lies at a depth of 0.0 Å for Y and 0.2 Å for Co", "note": "The lattice lengths are the unstrained crystal's, and the bare levels the strained film's.", "bare_work_function_eV": 3.27}, "fit": "2 cells of YCo₅(10-10) on 1 of Ag₂BaGeS₄(110), with [1-21-3] along [1-1-1], in 38.5 Å² and 76 atoms; the film is strained by +2.9% and −2.1% in the plane and −0.4% along its normal", "values": {"electron_barrier_eV": 0.2, "hole_barrier_eV": 1.43, "work_of_separation_J_per_m2": 1.94, "shortest_distance_across_A": 2.23, "interface_dipole_eV": -0.12}, "standard_errors": {"electron_barrier_eV": 0.2, "hole_barrier_eV": 0.2, "interface_dipole_eV": 0.2}, "definitions": {"electron_barrier_eV": "The substrate's conduction edge less the Fermi level.", "hole_barrier_eV": "The Fermi level less the substrate's valence edge.", "work_of_separation_J_per_m2": "The energy to part the interface into two relaxed slabs, with the film still strained.", "shortest_distance_across_A": "The shortest distance between an atom of the substrate and one of the film.", "interface_dipole_eV": "How far joining raises the film's levels against the substrate's, from where a common vacuum level puts them.", "standard_errors": "Rough allowances for tied endings, a field in a slab, charge in r²SCAN's bands or a semimetal's gap on the k-mesh. They aren't statistical, and leave out the method's own error."}, "search": ["the learned potential PET-MAD, with D3's dispersion, relaxed 32 placings of 2 pairs of endings, and has a work of separation of 2.02 J/m² for this one", "Ag₂BaGeS₄ ends, before relaxing and in one cell of its face, in Ag, S at 0.6 Å, BaGeS₂ at 2.4 Å (the cut goes through a plane of Ag₂, and leaves it partly filled, with Ag)", "YCo₅ ends, before relaxing and in one cell of its face, in YCo, Co at 1.4 Å, Co₂ at 2.1 Å, Co at 2.8 Å", "the potential has no spin, and was given Ni in place of Co", "in the search, magnetic YCo₅ kept its bulk's structure throughout"], "other_endings": ["in the same DFT with YCo₅ ending in Co, Co₂ at 0.7 Å, Co at 1.4 Å, YCo at 2.8 Å, which ranks 0.25 J/m² behind: electron barrier 0.71 eV, hole barrier 0.91 eV, dipole +0.98 eV and work of separation 1.70 J/m², with a bare work function of 4.88 eV for YCo₅ and Co–S nearest across (its joined cell's furthest atom, of Ag, moved 3.24 Å; less sure, for a rearranged joined cell and a rearranged bare slab)"], "bonding": "shortest distance across 2.23 Å (Co–S, the film's atom first); contacts within 1.17 times their covalent radii and 0.7 Å of both atoms' shortest: Co–S 2.6 per nm² at 2.23 Å, Co–Ag 7.8 per nm² at 2.51–2.72 Å, Y–S 7.8 per nm² at 2.80–3.23 Å, Y–Ag 5.2 per nm² at 2.88–2.90 Å", "magnetism": ["bulk YCo₅ is ferromagnetic, with 0.5 µB on Y (opposed) and 1.7 to 1.8 µB on Co and 7.8 µB for each formula unit, which came lowest from 10 collinear starts in VASP's r²SCAN before it was relaxed, by 117 meV for each magnetic atom; longer and non-collinear orders weren't tried, and the real crystal's may differ", "in our DFT code's spheres, which differ from VASP's, its magnetic atoms nearest the interface have 1.5 to 1.7 µB on Co, against 2.0 µB on Co at the bare face; inside the slab they have 1.8 to 1.9 µB on Co", "with spins started as in the bulk, the joined cell has 49.3 µB, and its parts 49.6"], "moments_of_the_structures_atoms_bohr_magnetons": [-0.0, -0.0, -0.0, -0.0, -0.0, -0.0, -0.0, -0.0, -0.0, -0.0, -0.0, -0.0, -0.0, -0.0, -0.0, -0.0, -0.0, -0.0, -0.0, -0.0, -0.0, -0.0, -0.0, -0.0, -0.0, -0.0, -0.0, -0.0, -0.0, -0.0, -0.0, 0.0, 0.0, -0.01, -0.01, -0.01, 0.0, 0.0, 0.0, 0.0, 2.16, 1.99, 1.99, 1.85, -0.24, 1.92, 1.79, 1.88, 1.88, 1.81, -0.23, 1.89, 1.86, 1.9, 1.89, 1.89, -0.19, 1.52, 2.17, 1.99, 1.99, 1.86, -0.23, 1.93, 1.77, 1.88, 1.88, 1.83, -0.23, 1.89, 1.86, 1.89, 1.88, 1.68, -0.17, 1.74], "structure": {"cell_A": [[6.262, 0.0, 0.0], [-1.15, 6.155, 0.0], [0.0, 0.0, 50.4]], "symbols": "Ag S Ba Ge S S S Ag Ag S Ba Ge S S S Ag Ag S Ba Ge S S S Ag Ag S Ba Ge S S S Ag Ag S Ba Ge S S S Ag Co Co Co Co Y Co Co Co Co Co Y Co Co Co Co Co Y Co Co Co Co Co Y Co Co Co Co Co Y Co Co Co Co Co Y Co", "substrate_atoms": 40, "positions_from_the_learned_potential_A": [[3.0, 0.35, 7.31], [1.58, 2.25, 7.16], [-1.09, 6.09, 9.17], [2.55, 2.98, 9.01], [2.07, 5.14, 9.23], [4.76, 2.8, 8.99], [1.74, 2.07, 10.89], [5.38, 2.73, 11.43], [3.39, 0.32, 11.58], [4.32, 5.16, 12.09], [2.56, 3.08, 13.9], [0.0, 0.0, 13.9], [5.65, 2.13, 13.9], [1.06, 5.95, 13.9], [4.31, 5.19, 15.73], [3.13, 0.0, 16.31], [-0.57, 3.08, 16.31], [1.76, 2.12, 16.89], [0.0, 0.0, 18.72], [2.56, 3.08, 18.72], [1.95, 5.21, 18.72], [4.76, 2.87, 18.72], [1.76, 2.12, 20.55], [-0.57, 3.08, 21.13], [3.13, 0.0, 21.13], [4.31, 5.19, 21.71], [2.56, 3.08, 23.53], [0.0, 0.0, 23.53], [5.65, 2.13, 23.53], [1.06, 5.95, 23.53], [4.31, 5.18, 25.37], [1.98, 6.13, 25.98], [5.67, 3.08, 25.99], [1.81, 2.18, 26.49], [0.1, 0.14, 28.14], [2.52, 3.04, 28.4], [1.98, 5.23, 28.49], [4.77, 2.91, 28.5], [1.63, 1.97, 30.29], [3.83, 4.65, 30.39], [1.94, 6.13, 43.24], [1.59, 3.82, 42.53], [3.44, 2.28, 42.53], [3.79, 4.59, 41.83], [1.94, 6.13, 40.41], [2.51, 3.05, 40.41], [3.79, 4.59, 39.0], [3.44, 2.28, 38.29], [1.59, 3.82, 38.29], [5.64, 3.05, 37.58], [3.79, 4.59, 36.17], [0.66, 4.59, 36.17], [1.94, 6.13, 34.75], [1.59, 3.82, 34.05], [3.44, 2.28, 34.05], [3.79, 4.59, 33.34], [1.94, 6.13, 31.92], [2.51, 3.05, 31.92], [5.64, 3.05, 43.24], [5.29, 0.74, 42.53], [-0.27, 5.36, 42.53], [1.24, 1.51, 41.83], [5.64, 3.05, 40.41], [5.07, 6.13, 40.41], [1.24, 1.51, 39.0], [-0.27, 5.36, 38.29], [5.29, 0.74, 38.29], [1.94, 6.13, 37.58], [1.24, 1.51, 36.17], [4.37, 1.51, 36.17], [5.64, 3.05, 34.75], [5.29, 0.74, 34.05], [-0.27, 5.36, 34.05], [1.24, 1.51, 33.34], [5.64, 3.05, 31.92], [5.07, 6.13, 31.92]], "relaxed_positions_A": [[3.0, 0.35, 7.31], [1.58, 2.25, 7.16], [-1.09, 6.09, 9.17], [2.55, 2.98, 9.01], [2.07, 5.14, 9.23], [4.76, 2.8, 8.99], [1.74, 2.07, 10.89], [5.38, 2.73, 11.43], [3.39, 0.32, 11.58], [4.32, 5.16, 12.09], [2.56, 3.08, 13.9], [0.0, 0.0, 13.9], [5.65, 2.13, 13.9], [1.06, 5.95, 13.9], [4.31, 5.19, 15.73], [3.13, 0.0, 16.31], [-0.57, 3.08, 16.31], [1.76, 2.12, 16.89], [0.0, 0.0, 18.72], [2.56, 3.08, 18.72], [1.95, 5.21, 18.72], [4.76, 2.87, 18.72], [1.76, 2.12, 20.55], [-0.57, 3.08, 21.13], [3.13, 0.0, 21.13], [4.31, 5.19, 21.71], [2.56, 3.08, 23.53], [0.0, 0.0, 23.53], [5.65, 2.13, 23.53], [1.06, 5.95, 23.53], [4.29, 5.16, 25.35], [2.0, 6.14, 26.01], [5.72, 3.11, 26.02], [1.85, 2.19, 26.45], [0.11, 0.12, 28.15], [2.59, 3.09, 28.37], [2.04, 5.27, 28.52], [4.84, 2.97, 28.56], [1.7, 2.0, 30.19], [3.81, 4.7, 30.51], [1.91, 6.13, 43.26], [1.56, 3.82, 42.55], [3.41, 2.28, 42.55], [3.76, 4.59, 41.85], [1.91, 6.13, 40.43], [2.49, 3.05, 40.43], [3.76, 4.59, 39.02], [3.41, 2.28, 38.31], [1.56, 3.82, 38.31], [5.62, 3.05, 37.6], [3.79, 4.56, 36.15], [0.65, 4.6, 36.19], [1.89, 6.15, 34.74], [1.58, 3.85, 34.03], [3.44, 2.29, 34.03], [3.85, 4.52, 33.23], [1.75, 6.21, 31.84], [2.44, 2.99, 32.05], [5.62, 3.05, 43.26], [5.27, 0.74, 42.55], [-0.29, 5.36, 42.55], [1.21, 1.51, 41.85], [5.62, 3.05, 40.43], [5.04, 6.13, 40.43], [1.21, 1.51, 39.02], [-0.29, 5.36, 38.31], [5.27, 0.74, 38.31], [1.91, 6.13, 37.6], [1.18, 1.54, 36.2], [4.33, 1.49, 36.19], [5.65, 3.03, 34.67], [5.23, 0.72, 34.06], [-0.29, 5.33, 34.07], [1.16, 1.53, 33.51], [5.75, 2.87, 31.66], [5.11, 6.18, 32.08]], "largest_force_eV_per_A": 0.049}, "notes_on_the_results": {"warnings": ["Ag₂BaGeS₄'s bare levels, and so the dipole, are those of its partly filled plane, and may be far from a real surface's. So may the line-up, where the crystals hardly bond.", "The Fermi level has reached r²SCAN's own conduction band, whose carriers hold it back, so the barriers are less sure. The edges are read just behind the relaxed atoms.", "The joined cell has rearranged, moving an atom of Ag in Ag₂BaGeS₄ by 2.3 Å, and another search could end elsewhere.", "Alone, the slab of Ag₂BaGeS₄ has rearranged, moving an atom of Ag by 3.9 Å. Its bare levels are that slab's, and the work is measured against it."]}, "run_times": ["structure search with the learned potential PET-MAD and D3 (76 atoms): 259 s on 16 vCPUs (AMD EPYC).", "r²SCAN+rVV10 potentials and edges of a bulk crystal in our DFT code (8 atoms): 5 s on 16 vCPUs (AMD EPYC).", "HSE06 band edges of a bulk crystal in our DFT code (8 atoms): 12 s on 16 vCPUs (AMD EPYC).", "r²SCAN+rVV10 relaxation of a slab in our DFT code, 5 runs (36 to 76 atoms): 30 to 2,463 s each on 16 vCPUs (AMD EPYC).", "r²SCAN+rVV10 single point of a slab in our DFT code, 2 runs (76 atoms): 407 to 796 s each on 60 vCPUs (AMD EPYC, Intel Xeon).", "r²SCAN+rVV10 single point of a slab in our DFT code, 3 runs (36 to 40 atoms): 98 to 342 s each on 16 vCPUs (AMD EPYC)."]}